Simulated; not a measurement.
{"formula": "Gd3AgO6", "space_group": "P-1", "property": "effective masses", "method": {"name": "r²SCAN without spin–orbit coupling or phonons, as the bare bands' conductivity masses, averaged over each edge's carriers at 300 K", "program": "The DFT code and BoltzTraP2 26.3.1", "known_error": "We have no test on magnets, whose masses depend strongly on the functional."}, "notes": ["A carrier's mass is the harmonic mean over directions.", "The distance to the next band is the least at one k-point, among the states within 0.1 eV of the edge.", "Spin–orbit coupling on its heavy atoms can change the masses markedly.", "The moments are held in their order, which a real crystal may have lost at 300 K. Another order, even of nearly the same energy, can halve or double a heavy mass.", "The remaining notes are on the crystal's structure and ground state.", "The gap in r²SCAN is typically 20 to 30% too narrow, by our tests.", "r²SCAN can choose the wrong magnetic order, or give one to a crystal that really has none."], "caution": "Some of these results are doubtful; see the notes after them.", "structure": {"cell": {"a": 3.647, "b": 5.594, "c": 7.064, "alpha": 90.5, "beta": 102.93, "gamma": 91.21}, "sites": [["Ag", "1a", 0, 0, 0], ["Gd", "1b", 0, 0, 0.5], ["Gd", "2i", 0.3876, 0.4698, 0.234], ["O", "2i", 0.1293, 0.7973, 0.7916], ["O", "2i", 0.1611, 0.3064, 0.8884], ["O", "2i", 0.4802, 0.7435, 0.4754]], "relaxed_in": "r²SCAN", "starting_structure": "a guess, made by putting other elements into another crystal's structure, and relaxing or resizing it with learned potentials"}, "values": {"electron_mass_mₑ": 1.7, "electron_masses_by_direction_mₑ": {"at 10° from b": 0.92, "at 8° from [10−1]": 2.4, "at 31° from the normal to the bc plane": 4.8}, "electron_density_of_states_mass_mₑ": 2.0, "effective_density_of_conduction_states_at_300_K_per_cm3": 7.1e+19, "distance_to_the_next_conduction_band_of_its_spin_eV": 0.22, "hole_mass_mₑ": 2.5, "hole_masses_by_direction_mₑ": {"at 2° from the normal to the ac plane": 0.99, "at 10° from the normal to the bc plane": 6.1, "at 10° from c": 22}, "hole_density_of_states_mass_mₑ": 4.6, "effective_density_of_valence_states_at_300_K_per_cm3": 2.5e+20, "distance_to_the_next_valence_band_of_its_spin_eV": 0.14}, "ground_state": {"method": "r²SCAN", "program": "dft", "energy_above_hull_meV_per_atom": 0, "magnetic_order": "antiferromagnetic"}, "notes_on_the_results": {"notes": ["The gap of these bands, 1.19 eV, is well under HSE06's, 2.31, so their edges may be other states than the real ones, or have other shapes.", "The magnetic cell is twice as large as the crystal's primitive cell. That folds the bands, so the next band can be the same one, brought from another wavevector."]}, "run_times": {"this_property": ["r²SCAN single point with band energies, 5 runs (20 atoms, 150 k-points, spin-polarised): from 21 s (bands at 100 k-points) to 77 s (bands at 305 k-points) on 16 vCPUs (AMD EPYC), summing to 4.0 min.", "BoltzTraP2, band interpolation and Boltzmann transport (20 atoms, 14 bands, 632 irreducible k-points): 14 s on 4 vCPUs (AMD EPYC).", "Together these used 65 vCPU-minutes."]}}